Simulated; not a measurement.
{"formula": "LaAgSn2", "space_group": "Cmcm", "property": "orbital make-up of the electronic states", "method": {"name": "r²SCAN, with Löwdin's projections of the states", "program": "our DFT code", "known_error": "In our tests on 61 crystals, our DFT code and VASP agreed within 0.05 eV on a centre and 1 point on a share nine times in ten, but another choice of orbitals often changes a share by 10 to 60% of itself, and typically moves a centre by 0.1 eV, or by 0.3 for an early metal's d and 0.7 for a metal's p."}, "notes": ["Our DFT code projects the states on free atoms' orbitals, made orthogonal by Löwdin's method, and our own script averages over energy, so counts and shares are approximate.", "A shell's centre is the mean energy of the middle 80% of its filled states, over all its element's atoms, and its marks are the means around their 10% and 90% points. Its count includes its share of the bonds, so a formally empty shell has one too.", "Energies are from the Fermi level, and states are counted down to −12 eV, or −17 for La 5d, Sn 5s and Sn 5p. A shell may have gaps between its marks, so its centre is a mean and needn't be a level. Weight in a distant band can pull a mark far out, and the centre too.", "Densities of states are of both spins, and are converged to about 5%, except beside narrow peaks and in dips. Those at the Fermi level are averaged over about 0.1 eV, so beside a steep edge they take in its tail.", "The rest of the states lies in shells that aren't named, such as most elements' outer s, or in no orbital, as between the atoms. Most metals' empty p shells aren't projected on, so their neighbours' counts and shares take in part of that weight.", "The d shell of La is wide enough to take in part of the neighbours' states, so its weight in the filled states and at the Fermi level can be too high.", "The f shell of La is empty in the free atom, so its count is mixed in from other states, and its weight in the filled states and at the Fermi level depends much on the projection.", "These states are calculated without spin–orbit coupling, which would split Sn 5p."], "structure": {"cell": {"a": 4.511, "b": 19.942, "c": 4.784}, "sites": [["La", "4c", 0, 0.1024, 0.25], ["Ag", "4c", 0, 0.7464, 0.25], ["Sn", "4c", 0, 0.3254, 0.25], ["Sn", "4c", 0, 0.4646, 0.25]], "relaxed_in": "r²SCAN", "starting_structure": "a guess, made by putting other elements into another crystal's structure, and relaxing or resizing it with learned potentials"}, "values": {"filled_shells": {"La 5d": {"electrons_per_atom": 2.1, "centre_eV": -2.18, "lower_mark_eV": -7.0, "upper_mark_eV": -0.4}, "La 4f": {"electrons_per_atom": 0.2, "centre_eV": -1.39, "lower_mark_eV": -4.8, "upper_mark_eV": -0.1}, "Ag 4d": {"electrons_per_atom": 9.8, "centre_eV": -5.44, "lower_mark_eV": -6.1, "upper_mark_eV": -4.5}, "Sn 5s": {"electrons_per_atom": 1.4, "centre_eV": -8.06, "lower_mark_eV": -10.1, "upper_mark_eV": -2.9}, "Sn 5p": {"electrons_per_atom": 2.9, "centre_eV": -3.15, "lower_mark_eV": -6.9, "upper_mark_eV": -1.1}}, "states_at_the_fermi_level_per_eV_per_atom": 0.4, "mean_states_per_eV_per_atom_in_ranges_from_the_fermi_level": {"−1.5 to 0 eV": 0.38, "−0.3 to 0 eV": 0.34, "0 to 0.3 eV": 0.54, "0 to 1.5 eV": 1.35}, "shares_at_the_fermi_level_percent": {"La 5d": 35, "Sn 5p": 34, "La 4f": 11, "Sn 5s": 10, "Ag 4d": 3, "the rest": 7}, "states_at_the_fermi_level_per_eV_per_atom_of_its_element": {"La 5d": 0.56, "La 4f": 0.17, "Ag 4d": 0.049, "Sn 5s": 0.079, "Sn 5p": 0.27}}, "ground_state": {"method": "r²SCAN", "program": "our DFT code", "energy_above_hull_meV_per_atom": 90, "magnetic_order": "none"}, "notes_on_the_results": {"notes": ["Within 1.5 eV of the Fermi level the density of states, per eV and atom and averaged over about 0.1 eV, is highest (8.79) at the upper end of that range. Within 1.5 eV of the Fermi level it is lowest (0.28) at −0.35 eV."]}, "run_times": {"this_property": ["Our DFT code, r²SCAN single point with density of states (8 atoms, 8×8×8 k-mesh, 3,150-point k-mesh for the density of states): 60 s on 16 vCPUs (AMD EPYC)."]}}